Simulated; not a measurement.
{"series": "Paramagnetic pairs with Mg on a site of Hf in monoclinic HfO₂, at the charge +1", "what_changes": "its partner (a small v is a vacancy)", "about": "These values are gathered from the members' own records, and the series may have further members that aren't given here. A pair of members is compared in the methods that have both. The methods disagree on it if two put it in opposite orders, each by more than any stated margin, and it's otherwise too close to tell if one is within that margin. Signs are counted likewise. A percentage is null where the mean size is within the margin. Agreement between methods doesn't show that they're right.", "quantities": [{"quantity": "the principal hyperfine coupling of ¹⁷⁷Hf, for the shell and along the axis where it's largest in HSE06, in MHz", "methods_and_checks": ["These are calculated by DFT in VASP, in HSE06, a dielectric-dependent PBE0, r²SCAN and PBEsol, all at HSE06's static structure, with no spin–orbit coupling. Even in the hybrids, a small isotropic part can be off by tens of per cent or more for that reason, as each record's tests on radicals show. Each cell has one k-point. For the same spin density a coupling goes as 1/S. Against measured couplings, HSE06's median error in size was 7% for nuclei other than transition-metal guests' own, which passed our check, and 39% for those, which missed it: d³ and d⁵ ions were too small, and the d⁷ and d⁸ ions of Co, Ni and Cu too large."], "members": [{"member": "C_O, S = 1/2", "note": "on site 2 of O's 2 kinds (3 Hf at a mean 2.08 Å in the crystal)", "HSE06": 81.8, "DD-PBE0": 82.2, "r²SCAN": 74.8, "PBEsol": 82.1}, {"member": "S_O, S = 1/2", "note": "on site 2 of O's 2 kinds (3 Hf at a mean 2.08 Å in the crystal); never the lowest charge", "HSE06": 15.0, "DD-PBE0": 15.3, "r²SCAN": 16.2, "PBEsol": 17.4}, {"member": "W_Hf, S = 1/2", "note": "never the lowest charge", "HSE06": -20.5, "DD-PBE0": -20.0, "r²SCAN": -20.5, "PBEsol": -15.9}, {"member": "v_O, S = 1/2", "note": "on site 2 of O's 2 kinds (3 Hf at a mean 2.08 Å in the crystal); never the lowest charge", "HSE06": -17.6, "DD-PBE0": -17.1, "r²SCAN": -17.5, "PBEsol": -13.9}], "agreement": {"margin": 1.0, "all methods": {"on_each_member's_sign": {"agree": 4, "disagree": 0}, "on_each_pair's_order": {"agree": 6, "disagree": 0}}, "DD-PBE0 against HSE06": {"on_each_member's_sign": {"agree": 4, "disagree": 0}, "on_each_pair's_order": {"agree": 6, "disagree": 0}, "mean_difference": 0.425, "mean_absolute_difference_as_percent_of_the_mean_size": 1.3, "mean_absolute_difference_in_changes_between_members_as_percent_of_their_mean_size": 0.2}, "r²SCAN against HSE06": {"on_each_member's_sign": {"agree": 4, "disagree": 0}, "on_each_pair's_order": {"agree": 6, "disagree": 0}, "mean_difference": -1.42, "mean_absolute_difference_as_percent_of_the_mean_size": 6.2, "mean_absolute_difference_in_changes_between_members_as_percent_of_their_mean_size": 7.3}, "PBEsol against HSE06": {"on_each_member's_sign": {"agree": 4, "disagree": 0}, "on_each_pair's_order": {"agree": 6, "disagree": 0}, "mean_difference": 2.75, "mean_absolute_difference_as_percent_of_the_mean_size": 8.2, "mean_absolute_difference_in_changes_between_members_as_percent_of_their_mean_size": 4.2}}}, {"quantity": "the principal hyperfine coupling of ¹⁷O, for the shell and along the axis where it's largest in HSE06, in MHz", "methods_and_checks": ["These are calculated by DFT in VASP, in HSE06, a dielectric-dependent PBE0, r²SCAN and PBEsol, all at HSE06's static structure, with no spin–orbit coupling. Even in the hybrids, a small isotropic part can be off by tens of per cent or more for that reason, as each record's tests on radicals show. Each cell has one k-point. For the same spin density a coupling goes as 1/S. Against measured couplings, HSE06's median error in size was 7% for nuclei other than transition-metal guests' own, which passed our check, and 39% for those, which missed it: d³ and d⁵ ions were too small, and the d⁷ and d⁸ ions of Co, Ni and Cu too large."], "members": [{"member": "C_O, S = 1/2", "note": "on site 2 of O's 2 kinds (3 Hf at a mean 2.08 Å in the crystal)", "HSE06": -63.7, "DD-PBE0": -62.5, "r²SCAN": -70.6, "PBEsol": -51.1}, {"member": "S_O, S = 1/2", "note": "on site 2 of O's 2 kinds (3 Hf at a mean 2.08 Å in the crystal); never the lowest charge", "HSE06": -56.0, "DD-PBE0": -55.4, "r²SCAN": -61.2, "PBEsol": -50.8}, {"member": "W_Hf, S = 1/2", "note": "never the lowest charge", "HSE06": -302.0, "DD-PBE0": -297.0, "r²SCAN": -327.0, "PBEsol": -197.0}, {"member": "v_O, S = 1/2", "note": "on site 2 of O's 2 kinds (3 Hf at a mean 2.08 Å in the crystal); never the lowest charge", "HSE06": -292.0, "DD-PBE0": -286.0, "r²SCAN": -315.0, "PBEsol": -203.0}], "agreement": {"margin": 1.0, "all methods": {"on_each_member's_sign": {"agree": 4, "disagree": 0}, "on_each_pair's_order": {"agree": 4, "disagree": 1, "too_close_to_tell": 1}}, "DD-PBE0 against HSE06": {"on_each_member's_sign": {"agree": 4, "disagree": 0}, "on_each_pair's_order": {"agree": 6, "disagree": 0}, "mean_difference": 3.2, "mean_absolute_difference_as_percent_of_the_mean_size": 1.8, "mean_absolute_difference_in_changes_between_members_as_percent_of_their_mean_size": 2.1}, "r²SCAN against HSE06": {"on_each_member's_sign": {"agree": 4, "disagree": 0}, "on_each_pair's_order": {"agree": 6, "disagree": 0}, "mean_difference": -15.0, "mean_absolute_difference_as_percent_of_the_mean_size": 8.4, "mean_absolute_difference_in_changes_between_members_as_percent_of_their_mean_size": 7.8}, "PBEsol against HSE06": {"on_each_member's_sign": {"agree": 4, "disagree": 0}, "on_each_pair's_order": {"agree": 4, "disagree": 1, "too_close_to_tell": 1}, "mean_difference": 53.0, "mean_absolute_difference_as_percent_of_the_mean_size": 29.7, "mean_absolute_difference_in_changes_between_members_as_percent_of_their_mean_size": 38.9}}}]}